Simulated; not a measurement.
{"property": "how strain changes a point defect's energies", "host": "zinc-blende GaAs", "formula": "GaAs", "defect": "Sn on a site of Ga paired with Zn on a site of Ga", "symbol": "Sn_Ga–Zn_Ga", "method": "Plane-wave PAW DFT, in a supercell of 256 sites with one k-point away from Γ, Gaussian smearing of 0.01 eV and no symmetry, at 0 K and without vibrations, dispersion or spin–orbit coupling. Each charge starts from its own lowest site, structure and spin, which a search of many sites, rebonded shapes and random moves had found in r²SCAN and HSE06, without strain and with an older build. HSE06 relaxed the atoms to 0.005 eV/Å without strain, and to 0.01 at each strain of the series. DD-r²SCAN and r²SCAN each moved the atoms again, without strain. Each method has its own lattice and elastic constants, and its cutoff's middle is 390 eV in HSE06, 450 eV in DD-r²SCAN and 450 eV in r²SCAN. DD-r²SCAN is a dielectric-dependent global hybrid on r²SCAN, whose 8.6% of exact exchange is the inverse of r²SCAN's optical permittivity. G₀W₀ gives only the slope of the host's gap, on r²SCAN's orbitals and lattice and among 6×6×6 k-points, and warned that its gap or screening isn't converged. Each relaxed cell was searched for lower electronic states. A strained one starts from the unstrained structure and magnetic order, so another form may come lower under strain. Dipoles come from the stress less the perfect supercell's, averaged over the defect's own symmetry.", "known_error": "Against measurements, and as a share of their mean size, HSE06 missed the volumes of 12 dopants in Si, Ge, GaAs and diamond by 20% on average, the pressure shifts of 16 levels in Si, Ge, GaAs and InP by 19%, and the traceless dipoles of 6 defects in Si and diamond by 26%, with every clear sign right. Most of those levels' shifts are largely the band's own. No other host was checked, and so no oxide or nitride.", "definitions": "Strain and stress are positive in tension. The conventional cell's a lies along x and its b in the plane of x and y, and tensors are listed as xx, yy, zz, yz, xz and xy. The elastic dipole is minus the formation energy's slope in the strain, with the atoms' chemical potentials fixed. The relaxation volume is that energy's slope in the pressure, where 1 Å³ is 6.24 meV/GPa. It's the crystal's change of volume at a fixed number of sites. An atom's listed neighbours are only its nearest, and may leave out bonds that are over about a tenth longer. Under biaxial strain the crystal is a film on the named plane with a free face, and under uniaxial stress a bar along the named direction with free sides, both by linear elasticity. Slopes are for the printed orientation under each equivalent plane or direction. The series takes at each sign the one that lowers the energy most, as if the defect could turn.", "notes": [], "host_crystal": {"space_group": "F-43m", "a_b_c_Å": {"HSE06": [5.684, 5.684, 5.684], "DD-r²SCAN": [5.658, 5.658, 5.658], "r²SCAN": [5.668, 5.668, 5.668]}, "volume_per_atom_Å3": {"HSE06": 22.95, "DD-r²SCAN": 22.64, "r²SCAN": 22.76}, "bulk_modulus_GPa": {"HSE06": 72, "DD-r²SCAN": 75, "r²SCAN": 72}, "elastic_constants_in_HSE06_GPa": {"C11": 117, "C12": 50, "C44": 60}, "band_gap_eV": {"HSE06": 1.28, "DD-r²SCAN": 1.4, "r²SCAN": 0.96}, "gap_under_pressure_meV_per_GPa": {"HSE06": 117.0, "DD-r²SCAN": 113.9, "r²SCAN": 110.7, "G₀W₀": 123.9}}, "states": [{"charge": 0, "net_spin_μB": 0, "structure_in_HSE06": {"point_group_within_0.04_Å": "m", "in_words": "One Zn has 4 As at 2.44 to 2.47 Å, and lies on a site of Ga, which in the perfect crystal has 4 neighbours at a mean 2.46 Å. One Sn has 4 As at 2.58 to 2.60 Å, and lies on a site of Ga, which in the perfect crystal has 4 neighbours at a mean 2.46 Å.", "nearest_atoms_Å": ["Zn -1.43 -1.43 0.03", "Sn 1.43 1.43 -0.03", "As -2.82 -2.82 -1.43", "As 0.02 -2.82 1.42", "As -2.82 0.02 1.42", "As -0.06 -0.06 -1.50", "As 2.95 2.95 -1.50", "As 2.93 -0.05 1.49", "As -0.05 2.93 1.49"]}, "Bader_charges_and_volumes_in_HSE06": "Zn +0.61 e and 15.6 Å³; Sn +0.85 e and 23.8 Å³; the perfect host's As -0.82 e and 29.4 Å³; the perfect host's Ga +0.82 e and 16.5 Å³", "elastic_dipole_eV": {"HSE06": [4.6, 4.6, 4.7, 0.1, 0.1, -0.1], "DD-r²SCAN": [4.7, 4.7, 4.9, 0.1, 0.1, -0.1], "r²SCAN": [4.6, 4.6, 4.7, 0.1, 0.1, 0.0]}, "relaxation_volume_Å3": {"HSE06": 10.3, "DD-r²SCAN": 10.2, "r²SCAN": 10.2}, "slopes_of_the_formation_energy": {"meV_per_%_of_biaxial_strain": {"(0 0 1)": {"HSE06": -52, "DD-r²SCAN": -53, "r²SCAN": -52}, "(0 1 0), (1 0 0)": {"HSE06": -54, "DD-r²SCAN": -55, "r²SCAN": -54}}, "meV_per_%_of_strain_under_uniaxial_stress": {"[1 1 0], [1 0 -1], [0 1 -1]": {"HSE06": -26, "DD-r²SCAN": -26, "r²SCAN": -26}, "[1 -1 0]": {"HSE06": -26, "DD-r²SCAN": -27, "r²SCAN": -26}, "[0 1 1], [1 0 1]": {"HSE06": -27, "DD-r²SCAN": -28, "r²SCAN": -27}}}}], "agreement_of_the_methods": "Each of the defect's volumes and slopes has 3 methods. Of the 6 that aren't close to zero, they agree on every sign, and their range is a median 3% of the largest size.", "series_in_HSE06": {"hydrostatic_pressure": {"volume_change_%": [-1.5, 0.0, 1.5], "pressure_GPa": [1.12, 0.0, -1.04], "band_gap_eV": [1.413, 1.285, 1.158], "charge_0": {"change_in_formation_energy_meV": [70, 0, -68], "mean_distance_from_Zn_to_its_4_nearest_As_Å": [2.435, 2.449, 2.462], "mean_distance_from_Sn_to_its_4_nearest_As_Å": [2.586, 2.597, 2.608]}}, "biaxial_strain_on_(0 0 1)_unless_another_is_named": {"strain_%": [-2.0, -1.0, 0.0, 1.0, 2.0], "stress_GPa": [-2.67, -1.29, 0.0, 1.2, 2.32], "volume_change_per_unit_strain": 1.15, "band_gap_eV": [1.392, 1.342, 1.285, 1.114, 0.947], "charge_0": {"plane": ["(0 0 1)", "(0 0 1)", null, "(0 1 0)", "(0 1 0)"], "change_in_formation_energy_meV": [102, 51, 0, -54, -109], "mean_distance_from_Zn_to_its_4_nearest_As_Å": [2.429, 2.438, 2.449, 2.459, 2.47], "mean_distance_from_Sn_to_its_4_nearest_As_Å": [2.581, 2.589, 2.597, 2.605, 2.614]}}, "uniaxial_stress_along_[1 1 0]_unless_another_is_named": {"strain_%": [-1.0, 0.0, 1.0], "stress_GPa": [-1.25, 0.0, 1.19], "volume_change_per_unit_strain": 0.56, "band_gap_eV": [1.27, 1.285, 1.2], "charge_0": {"direction": ["[1 1 0]", null, "[0 1 1]"], "change_in_formation_energy_meV": [24, 0, -27], "mean_distance_from_Zn_to_its_4_nearest_As_Å": [2.444, 2.449, 2.454], "mean_distance_from_Sn_to_its_4_nearest_As_Å": [2.593, 2.597, 2.601]}}}, "run_times": ["HSE06 relaxation and search for lower states of the perfect supercell, in the DFT code (256 atoms): 90 s on one H200.", "HSE06 relaxation and search for lower states, in the DFT code (256 atoms): 88 s on one H100.", "HSE06 relaxations and searches for lower states under strain of the perfect supercell, in the DFT code, 5 runs (256 atoms): 169 to 315 s each on one H200.", "HSE06 relaxations and searches for lower states under strain, in the DFT code (256 atoms): 679 s on one H100.", "DD-r²SCAN relaxation and search for lower states of the perfect supercell, in the DFT code (256 atoms): 122 s on one H200.", "DD-r²SCAN relaxation and search for lower states, in the DFT code (256 atoms): 127 s on one H100.", "r²SCAN relaxation and search for lower states of the perfect supercell, in the DFT code (256 atoms): 281 s on 32 vCPUs (AMD EPYC).", "r²SCAN relaxation and search for lower states, in the DFT code (256 atoms): 485 s on 32 vCPUs (AMD EPYC 9755)."]}